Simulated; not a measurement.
{"material": "amorphous Mg₅₈Al₃₄Si₈ oxide", "family": "silicate, aluminate and oxynitride glasses", "design": {"Al": 34, "Mg": 58, "Sr": 0, "La": 0, "Y": 0, "Sc": 0, "Ta": 0, "Ti": 0, "nitrogen": 0}, "nominal_atomic_percent": {"Mg": 25.78, "Al": 15.11, "Si": 3.56, "O": 55.56}, "method": "One small cell of this glass, which a learned potential quenched from the melt. r²SCAN in the DFT code relaxed the atoms without spin, in a cell whose volume the potential had set, and HSE06 was run on the result. A gap lies between a cell's highest filled and lowest empty levels at Γ, so tail and defect states count. The formation energy is from the elements' crystals and O₂ and N₂ molecules, with no correction. The quench is many orders of magnitude faster than any real melt's, and the glass has no hydrogen or pores, so a deposited film may be denser or lighter. This composition may crystallise or unmix when it is really melted.", "check_against_measurements": "None of these values has been checked against measurements.", "atoms_in_the_cell": {"Al": 12, "Mg": 21, "O": 45, "Si": 3}, "shows_crystalline_order": false, "formation_energy_ev_per_atom": -2.944, "r2scan_gap_ev": 3.983, "hse06_gap_ev": 5.029, "relaxation": {"converged": true, "steps": 4, "energy_change_ev": -0.042, "largest_force_left_ev_per_angstrom": 0.049}, "structure_from_the_learned_potential": {"cubic_cell_side_angstrom": 9.842, "positions_angstrom": {"Al": [[8.242, 2.87, 8.807], [5.128, 8.129, 3.83], [0.936, 1.11, 9.098], [0.799, 6.168, 2.254], [7.737, 3.024, 4.958], [7.468, 8.331, 1.86], [9.026, 8.35, 4.353], [0.266, 3.244, 1.231], [4.196, 3.419, 2.06], [3.334, 3.119, 6.338], [6.51, 7.352, 5.996], [5.257, 4.884, 4.646]], "Mg": [[0.343, 3.604, 6.994], [3.58, 8.681, 8.504], [8.631, 0.56, 6.856], [9.581, 5.702, 4.746], [1.699, 0.798, 2.205], [8.445, 5.624, 9.814], [9.416, 7.757, 6.968], [2.758, 6.222, 4.716], [6.882, 8.565, 8.929], [1.236, 3.251, 4.149], [8.527, 1.059, 1.886], [2.665, 3.889, 9.15], [5.251, 6.024, 1.297], [5.547, 1.466, 7.228], [5.29, 3.536, 9.406], [5.113, 0.454, 0.734], [0.039, 8.335, 9.751], [6.927, 4.834, 7.446], [1.647, 0.45, 6.059], [6.755, 0.612, 4.232], [6.881, 3.453, 1.835]], "O": [[6.636, 2.836, 8.196], [3.511, 7.567, 3.131], [4.285, 1.709, 5.539], [3.757, 4.5, 0.757], [6.112, 8.863, 5.232], [5.281, 2.361, 1.156], [1.605, 7.44, 1.331], [1.948, 0.131, 8.051], [4.008, 3.025, 7.948], [1.081, 6.535, 5.94], [0.45, 2.264, 2.656], [1.836, 4.754, 7.673], [0.069, 4.974, 1.195], [6.137, 7.455, 2.532], [5.238, 9.785, 8.545], [6.617, 4.875, 0.378], [5.328, 4.482, 2.937], [1.496, 5.168, 3.544], [8.464, 2.717, 0.702], [5.204, 6.614, 4.95], [3.169, 9.656, 1.315], [3.145, 7.164, 7.363], [3.259, 2.376, 3.127], [6.978, 9.734, 0.927], [7.438, 2.344, 3.353], [2.375, 0.275, 4.211], [7.33, 1.565, 5.888], [4.938, 0.201, 3.407], [9.307, 3.812, 5.187], [1.463, 2.615, 0.079], [8.225, 7.131, 5.463], [8.181, 9.36, 3.204], [0.322, 0.278, 0.712], [9.774, 9.334, 5.613], [6.63, 4.298, 5.537], [8.289, 7.425, 0.621], [0.629, 6.988, 8.443], [3.68, 4.493, 5.304], [8.735, 4.462, 8.188], [9.518, 1.894, 8.019], [9.579, 7.081, 3.301], [4.153, 7.492, 0.451], [1.719, 2.501, 5.983], [6.604, 6.815, 7.645], [8.589, 9.025, 8.159]], "Si": [[3.753, 1.102, 4.092], [3.109, 8.035, 1.574], [1.766, 6.372, 7.453]]}}, "structure_relaxed_by_dft": {"cubic_cell_side_angstrom": 9.842, "positions_angstrom": {"Al": [[8.243, 2.879, 8.807], [5.141, 8.124, 3.829], [0.931, 1.11, 9.095], [0.826, 6.173, 2.258], [7.734, 3.02, 4.958], [7.464, 8.334, 1.858], [9.027, 8.352, 4.355], [0.264, 3.247, 1.229], [4.196, 3.402, 2.065], [3.333, 3.124, 6.337], [6.504, 7.333, 5.993], [5.257, 4.876, 4.642]], "Mg": [[0.345, 3.615, 6.998], [3.572, 8.685, 8.517], [8.614, 0.553, 6.86], [9.597, 5.715, 4.754], [1.704, 0.788, 2.198], [8.443, 5.629, 9.824], [9.406, 7.758, 6.965], [2.77, 6.229, 4.728], [6.862, 8.556, 8.929], [1.245, 3.25, 4.143], [8.523, 1.049, 1.862], [2.658, 3.914, 9.15], [5.252, 6.013, 1.305], [5.539, 1.464, 7.25], [5.29, 3.535, 9.417], [5.114, 0.459, 0.736], [0.026, 8.333, 9.736], [6.933, 4.843, 7.446], [1.639, 0.458, 6.066], [6.738, 0.612, 4.233], [6.876, 3.451, 1.828]], "O": [[6.637, 2.843, 8.202], [3.514, 7.577, 3.139], [4.284, 1.707, 5.546], [3.762, 4.489, 0.764], [6.116, 8.854, 5.238], [5.288, 2.362, 1.158], [1.621, 7.445, 1.326], [1.94, 0.13, 8.049], [4.008, 3.038, 7.949], [1.097, 6.553, 5.934], [0.457, 2.26, 2.65], [1.839, 4.762, 7.661], [0.065, 4.979, 1.215], [6.15, 7.446, 2.536], [5.226, 9.781, 8.545], [6.615, 4.871, 0.381], [5.328, 4.473, 2.934], [1.52, 5.165, 3.544], [8.468, 2.715, 0.7], [5.195, 6.607, 4.944], [3.169, 9.653, 1.302], [3.151, 7.167, 7.382], [3.254, 2.362, 3.129], [6.974, 9.729, 0.922], [7.436, 2.343, 3.348], [2.378, 0.273, 4.226], [7.315, 1.559, 5.886], [4.934, 0.196, 3.408], [9.307, 3.816, 5.177], [1.451, 2.627, 0.065], [8.22, 7.13, 5.457], [8.178, 9.362, 3.202], [0.318, 0.273, 0.707], [9.768, 9.341, 5.62], [6.629, 4.295, 5.538], [8.279, 7.432, 0.618], [0.627, 6.994, 8.43], [3.678, 4.485, 5.291], [8.736, 4.468, 8.194], [9.509, 1.894, 8.011], [9.604, 7.087, 3.305], [4.173, 7.492, 0.458], [1.719, 2.51, 5.977], [6.604, 6.799, 7.641], [8.566, 9.019, 8.153]], "Si": [[3.759, 1.097, 4.097], [3.128, 8.037, 1.571], [1.77, 6.378, 7.45]]}}, "run_times": ["a learned potential's quench at 7 K/ps in LAMMPS, 4 melts to a run, 4 runs (398 to 399 atoms): 3,517 to 5,679 s each on 4 vCPUs (AMD EPYC).", "a learned potential's quench of 6 small cells in LAMMPS (81 atoms): 351 s on 4 vCPUs (AMD EPYC).", "r²SCAN relaxation, 6 runs (79 to 81 atoms): 13 to 32 s each on 16 vCPUs (AMD EPYC).", "r²SCAN single point, 6 runs (79 to 81 atoms): 6 to 10 s each on 16 vCPUs (AMD EPYC, Intel Xeon).", "HSE06 single point, 6 runs (79 to 81 atoms): 19 to 22 s each on 16 vCPUs (AMD EPYC, Intel Xeon)."]}